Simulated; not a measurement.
{"series": "Diffusion of S along grain boundaries of Co (fcc)", "what_changes": "the boundary", "about": "These values are gathered from the members' own records, and the series may have further members that aren't given here. A pair of members is compared in the methods that have both. The methods disagree on it if two put it in opposite orders, each by more than any stated margin, and it's otherwise too close to tell if one is within that margin. Signs are counted likewise. A percentage is null where the mean size is within the margin. Agreement between methods doesn't show that they're right.", "quantities": [{"quantity": "activation energy in the easiest direction, in eV", "methods_and_checks": ["Each activation energy counts from the lowest state in its own cell, so a boundary that binds the mover can have a higher one than the crystal and still carry more. H, B, C, N and O were made to travel only as interstitials. This sort missed its lab check, of activation energies in metals. Differences between guests in one metal were off by 0.41 eV, or 148% of their measured size. Differences between metals' self-diffusion were off by 0.50 eV, or 54% of their measured size. Most guests' measurements are of the triple product, which includes segregation, and were compared with the route's top over the guest in the perfect crystal. The median of three of our higher-energy boundaries stood for a polycrystal. Each was taken in its easiest direction, though a real polycrystal needs the harder ones too."], "members": [{"member": "Σ3 (111)[1-10] symmetric tilt boundary"}, {"member": "Σ11 (113)[1-10] symmetric tilt boundary"}, {"member": "Σ3 (112)[1-10] symmetric tilt boundary"}, {"member": "Σ5 (310)[001] symmetric tilt boundary"}]}, {"quantity": "segregation energy of the lowest state, in eV (negative where it's bound)", "methods_and_checks": ["Each activation energy counts from the lowest state in its own cell, so a boundary that binds the mover can have a higher one than the crystal and still carry more. H, B, C, N and O were made to travel only as interstitials. This sort missed its lab check, of activation energies in metals. Differences between guests in one metal were off by 0.41 eV, or 148% of their measured size. Differences between metals' self-diffusion were off by 0.50 eV, or 54% of their measured size. Most guests' measurements are of the triple product, which includes segregation, and were compared with the route's top over the guest in the perfect crystal. The median of three of our higher-energy boundaries stood for a polycrystal. Each was taken in its easiest direction, though a real polycrystal needs the harder ones too."], "members": [{"member": "Σ3 (111)[1-10] symmetric tilt boundary"}, {"member": "Σ11 (113)[1-10] symmetric tilt boundary"}, {"member": "Σ3 (112)[1-10] symmetric tilt boundary"}, {"member": "Σ5 (310)[001] symmetric tilt boundary"}]}, {"quantity": "activation energy in the easiest direction less the perfect crystal's, in eV", "methods_and_checks": ["Each activation energy counts from the lowest state in its own cell, so a boundary that binds the mover can have a higher one than the crystal and still carry more. H, B, C, N and O were made to travel only as interstitials. This sort missed its lab check, of activation energies in metals. Differences between guests in one metal were off by 0.41 eV, or 148% of their measured size. Differences between metals' self-diffusion were off by 0.50 eV, or 54% of their measured size. Most guests' measurements are of the triple product, which includes segregation, and were compared with the route's top over the guest in the perfect crystal. The median of three of our higher-energy boundaries stood for a polycrystal. Each was taken in its easiest direction, though a real polycrystal needs the harder ones too."], "members": [{"member": "Σ3 (111)[1-10] symmetric tilt boundary"}, {"member": "Σ11 (113)[1-10] symmetric tilt boundary"}, {"member": "Σ3 (112)[1-10] symmetric tilt boundary"}, {"member": "Σ5 (310)[001] symmetric tilt boundary"}]}, {"quantity": "activation energy of that mover's dilute flux in the easiest direction less the perfect crystal's, in eV (with the segregation energy counted)", "methods_and_checks": ["Each activation energy counts from the lowest state in its own cell, so a boundary that binds the mover can have a higher one than the crystal and still carry more. H, B, C, N and O were made to travel only as interstitials. This sort missed its lab check, of activation energies in metals. Differences between guests in one metal were off by 0.41 eV, or 148% of their measured size. Differences between metals' self-diffusion were off by 0.50 eV, or 54% of their measured size. Most guests' measurements are of the triple product, which includes segregation, and were compared with the route's top over the guest in the perfect crystal. The median of three of our higher-energy boundaries stood for a polycrystal. Each was taken in its easiest direction, though a real polycrystal needs the harder ones too."], "members": [{"member": "Σ3 (111)[1-10] symmetric tilt boundary"}, {"member": "Σ11 (113)[1-10] symmetric tilt boundary"}, {"member": "Σ3 (112)[1-10] symmetric tilt boundary"}, {"member": "Σ5 (310)[001] symmetric tilt boundary"}]}]}